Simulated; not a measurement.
{"property": "structure and energy of a dislocation's core", "host": "ZnSe", "host_structure": "zinc-blende", "dislocation": "perfect screw dislocation", "burgers_vector": "1/2⟨110⟩, 4.01 Å long", "line": "⟨110⟩", "form": "shuffle set, in the middle of a six-membered ring (rings as seen along the line)", "series": "The perfect screw dislocation by host and by form, and the dislocations of ZnSe.", "cell": "A periodic cell of 288 atoms, 8.0 Å long along the line, has two straight dislocations of opposite sign. Each lies 20 Å from the nearest other, and the cell was strained to cancel its mean stress, except along the line. They were begun undissociated, and the cell is too small for widely split partials.", "method": "Plane-wave PAW DFT, at 0 K, with no vibrations or spin–orbit coupling. Every run has a cutoff of 330 eV (the middle of its fade, and below the program's default for many elements), with the DFT code's larger frozen core for Se, and Gaussian smearing of 0.01 eV. r²SCAN relaxed the structures, at its own lattice. The values in HSE06 and a dielectric-dependent r²SCAN hybrid (15.6% exact exchange, which is 1/ε∞ in r²SCAN) are single points on those. Each supercell's energy follows the DFT code's search for lower electronic states, magnetic ones included. Forces are under 0.005 eV/Å on a 1×1×2 k-mesh that is shifted by a quarter step. The final energies and bands are on Γ-centred meshes, of 1×1×6 in r²SCAN, and 1×1×4 in HSE06 and the dielectric-dependent r²SCAN hybrid.", "search": "Classical potentials, fitted to other crystals of this sort or to this one, relaxed 7580 starts from elasticity, some after heating. DFT relaxed 2 of their low or well-known forms. The learned potential PET-MAD then relaxed 320 random leaps from the lowest, and DFT relaxed 2 of its other forms. Only neutral, stoichiometric cells of this period were tried.", "definition": "Energies are for each Å of one dislocation, as the mean of the two. The excess is over the same atoms in the perfect crystal, and depends on this cell. The core's energy is that less the array's anisotropic elastic energy, such that a lone dipole of width d along x has 2 E_core + 2 K ln(d/b). So it depends on the choice of b as the core's radius. The excess volume is the cell's over the crystal's for the same atoms, at the crystal's length along the line. Forms are compared by the core's energy, with r²SCAN's elastic energies in every method.", "known_errors": "This kind of calculation missed its check against measurements. Only 4 of 11 HSE06 level depths were within a factor of 1.5 (median error 61%), and those of partials in CdTe, ZnSe and GaN, which charge each other in these cells, were 680–850% too deep. r²SCAN matched 9 of 11 imaged forms, no better than guessing, missing AlN's edge and GaN's mixed core. Two spacings in CdTe were 1% and 11% too wide. Energies and bond lengths are unchecked. For the lowest forms of 12 partials and Lomer dislocations, a cell with 1.8 times the atoms changed the core's energy by 0.005 eV/Å (2%) on average, and the array's HSE06 gap by 0.05 eV (5%). Split and metallic cores can change several times as much. In 19 random cases, twice as many leaps from another seed found a lower form twice, by up to 0.015 eV/Å (4%), and once missed the first search's, by 0.07 eV/Å (12%). In 58 tests of r²SCAN, PBEsol and RPBE on small cells, these settings gave forces within 0.5% of those at 600 eV with the default cores.", "excess_energy_eV_per_ang": {"r²SCAN": 0.556, "HSE06": 0.539, "dielectric-dependent r²SCAN hybrid": 0.569}, "agreement": "They span 0.030 eV/Å, or 5% of their mean size.", "in_r²SCAN": {"core_energy_eV_per_ang": 0.308, "elastic_energy_eV_per_ang": 0.248, "prefactor_K_eV_per_ang": 0.221, "excess_volume_ang3_per_ang": 0.5, "crystal": {"lattice_ang": {"a": 5.667}, "stiffness_GPa": {"C11": 90, "C12": 53, "C44": 41}}}, "forms": {"energy_over_r²SCAN's_lowest_form_eV_per_ang": {"another bonding, which relaxed from the start 'glide set, reconstructed with a double period'": {"r²SCAN": 0.0, "HSE06": 0.0, "dielectric-dependent r²SCAN hybrid": 0.0}, "shuffle set, in the middle of a six-membered ring (rings as seen along the line)": {"r²SCAN": 0.001, "HSE06": 0.003, "dielectric-dependent r²SCAN hybrid": 0.0}}, "agreement": "No method puts another form more than 0.005 eV/Å below r²SCAN's lowest."}, "Kohn_Sham_levels": {"about": "In eV above the perfect crystal's valence edge, as the potential at the atoms farthest from the cores places it, and at the mesh's k-points. They include the shifts from the array's strain. Where has_gap is false, bands overlap or are partly filled. bands has up to four filled and four empty ones that reach into the gap (in a magnetic cell each is one spin's), each as its lowest and highest level, its filling, and at its end nearest mid-gap its shares within 2.3 bonds of each core (where an even spread gives 0.12).", "r²SCAN": {"crystal's_gap": 1.88, "highest_filled_level": 0.13, "lowest_empty_level": 1.72, "has_gap": true}, "HSE06": {"crystal's_gap": 2.42, "highest_filled_level": 0.14, "lowest_empty_level": 2.26, "has_gap": true, "bands": [[-0.26, 0.05, 1.0, 0.1, 0.1], [-0.18, 0.07, 1.0, 0.15, 0.15], [-0.18, 0.14, 1.0, 0.13, 0.13], [2.26, 3.74, 0.0, 0.17, 0.17]]}, "dielectric-dependent r²SCAN hybrid": {"crystal's_gap": 2.83, "highest_filled_level": 0.14, "lowest_empty_level": 2.66, "has_gap": true}}, "structure_in_r²SCAN": {"about": "z is along the line, and y normal to {111}. The atoms nearest to a core are given as element, x, y and z in Å from its middle, and Löwdin charge in e (less the cell's mean). Atoms count as bonded within 1.2 times the crystal's bond, and like ones that share no unlike neighbour within 1.22 times their covalent radii's sum and 1.4 bonds (1.5 if both lack a neighbour).", "cell_ang": [[21.18, -19.6, 2.0], [20.59, 19.6, -2.0], [0.0, 0.0, 8.01]], "one of the two cores": {"period_ang": 4.01, "in_8.01_ang_of_line": {"rings_of_3_4_5_or_7_atoms": {}, "atoms_without_their_four_usual_neighbours": {}}, "shortest_and_longest_bonds_ang": {"Zn–Se": [2.39, 2.68]}, "least_and_greatest_bond_angle_deg": [90, 132], "least_and_greatest_Voronoi_volume_percent_over_the_crystal's": [-2.4, 1.2], "atoms": ["Zn 1.41 -0.91 1.59 1.14", "Zn 1.41 -0.91 5.60 1.14", "Se -0.80 -1.64 4.57 -1.15", "Se -0.80 -1.64 0.56 -1.15", "Se 1.29 1.42 6.65 -1.15", "Se 1.29 1.42 2.65 -1.15", "Zn -2.10 -0.79 6.39 1.14", "Zn -2.10 -0.79 2.38 1.14", "Zn 0.06 2.35 0.82 1.14", "Zn 0.06 2.35 4.83 1.14", "Se -2.22 1.60 5.58 -1.18", "Se -2.22 1.60 1.58 -1.18", "Se 2.64 -1.77 7.59 -1.13", "Se 2.64 -1.77 3.59 -1.13", "Zn -0.82 -4.09 4.83 1.15", "Zn -0.82 -4.09 0.82 1.15", "Zn -3.41 2.44 7.58 1.15", "Zn -3.41 2.44 3.58 1.15", "Zn 3.58 2.29 6.42 1.15", "Zn 3.58 2.29 2.41 1.15"]}}, "run_times": ["r²SCAN relaxations of a clean dipole's atoms and cell, in the DFT code, 3 runs (288 atoms): 641 to 806 s each on 16 vCPUs (AMD EPYC).", "r²SCAN single point of a clean dipole, with a search for lower electronic states, in the DFT code (288 atoms): 21 s on one H200.", "HSE06 single point of a clean dipole, with a search for lower electronic states, in the DFT code (288 atoms): 44 s on one H100.", "dielectric-dependent r²SCAN hybrid single point of a clean dipole, with a search for lower electronic states, in the DFT code (288 atoms): 53 s on one H200.", "a search for other forms of the cores, with the learned potential PET-MAD, 2 runs (288 atoms): 429 to 536 s each on 16 vCPUs (AMD EPYC).", "r²SCAN single point of the perfect supercell, with a search for lower electronic states, in the DFT code (288 atoms): 22 s on one H200.", "HSE06 single point of the perfect supercell, with a search for lower electronic states, in the DFT code (288 atoms): 31 s on one H100.", "dielectric-dependent r²SCAN hybrid single point of the perfect supercell, with a search for lower electronic states, in the DFT code (288 atoms): 44 s on one H200."]}